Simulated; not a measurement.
{"property": "nucleation of a metal on a surface: a small cluster, flat against heaped", "metal": "Zn", "atoms": 4, "substrate": "bare RuO₂(110)", "series": ["Zn clusters on bare RuO₂(110), by the number of atoms", "Clusters of 4 atoms on bare RuO₂(110), by the metal", "Clusters of 4 Zn atoms, by the substrate"], "slab": "The slab was cut from the bulk crystal, with 3 trilayers. The lowest is held at the bulk's places. Its cell has 108 atoms. This slab's lowest state is magnetic in r²SCAN+rVV10, and more weakly so in RPBE, which wasn't checked against a measurement.", "method": "Plane-wave PAW DFT, with a dipole correction, a 3×3 k-mesh and 0.15 eV of Gaussian smearing, from which the energies are extrapolated to none. PBEsol (cutoff 510 eV) chose the structures. r²SCAN+rVV10 (570 eV) and RPBE (510 eV) relaxed those again wherever they give a value, with no wider search. All are on r²SCAN+rVV10's lattice. In the DFT code each final energy had a search for lower electronic states with collinear spins, which doesn't try every magnetic order. There is no spin–orbit, zero-point or thermal term, and no vibrations were calculated. The free atom is in each method's lowest state, which needn't be the real atom's.", "search": "The learned potentials PET-MAD-S v1.6.0 and PET-OMat-S v1.0.0 (with D3) and a third one relaxed 490 random, grown and altered starts, and any that split or came within 4.3 Å of its periodic image was dropped. PBEsol at 450 eV on a 2×2 k-mesh shifted off Γ began to relax 11 of their low structures, and went on with 3, of which 2 had the full settings. A potential also chose some of the relaxations' steps, but every structure here ends on DFT's own forces (at most 0.06 eV/Å, or 0.08 in the other relaxed methods).", "definitions": "A cluster is heaped if an atom sits on top of others, or stands over 1.2 Å above one and clearly further from the slab, so an upright one counts. Any other is called flat, and can be tilted, puckered or even three-dimensional. Either may be a saddle. One under which a bond of the slab has parted counts apart, as reacted. Reactions, alloying and defects weren't searched for. But for their difference, the energies are of the lower of flat and heaped, and a positive binding is a gain.", "known_errors": "This method missed our own marks against measurements. In r²SCAN+rVV10, dimers' binding on metals had a median error of 47% (0.09 eV; always guessing the measured median gives 34%), too strong in 6 of 14, with the right sign in 10 of 11 changes over 0.1 eV. Lone atoms' binding, nearly all on metals, had a median error of 26% (0.53 eV; always guessing the measured median gives 15%), too strong in 21 of 26, with the right sign in 48 of 62 changes over 0.1 eV. Whether the flat cluster of six is the lower gave the observed wetting in 50 of 59 pairs, and wrongly said 'wets' in 9 and 'does not wet' in 0, while guessing that metals alone are wetted gets 50. No nitride, silica or passivated face was among these. A search of twice the effort from another seed, on 25 random pairs of this sort, ended over 0.1 eV lower for 8 of 129 structures and as much higher for 1 (by at most 1.2 eV, or 11% of that one's binding against free atoms). It found 6 forms that the first hadn't, and missed 3. With a denser mesh (and a metal one layer thicker) or a wider sheet, the binding per atom of 12 clusters of four against free atoms moved by at most 0.09 eV (2%). Heaped less flat moved by at most 0.11 eV (10% of its mean size), but for one case whose new search missed the lowest heap, by 2.0 eV.", "doubts": ["Some of these results are doubtful; see the notes after them."], "energies_eV": {"heaped less flat, for the whole cluster (positive if flat is lower)": {"PBEsol": 1.2, "r²SCAN+rVV10": 1.6, "RPBE": 0.61}, "binding per atom, against lone adatoms": {"PBEsol": 0.48, "r²SCAN+rVV10": 0.62, "RPBE": 0.34}, "binding of the last atom, against a lone adatom": {"PBEsol": 0.53, "r²SCAN+rVV10": 0.91, "RPBE": 0.27}, "energy per atom over the bulk metal": {"PBEsol": -0.09, "r²SCAN+rVV10": -0.21, "RPBE": -0.1}, "binding per atom, against free atoms": {"PBEsol": 1.68, "r²SCAN+rVV10": 1.89, "RPBE": 0.84}, "binding against two clusters, of 2 and 2 atoms": {"PBEsol": -0.44, "r²SCAN+rVV10": -0.02, "RPBE": -0.71}}, "agreement_on_the_sign": {"heaped less flat, for the whole cluster (positive if flat is lower)": "all 3 methods agree", "binding per atom, against lone adatoms": "all 3 methods agree"}, "structures_in_PBEsol": {"surface_cell_ang": [[11.25, 0.0], [-4.16, 10.45]], "flat": {"shape": "planar", "raised_atoms": 0, "distances_between_neighbours_ang": [2.49, 2.49, 3.06, 3.07], "each_atom's_nearest_in_the_slab_ang": ["O 1.87", "O 1.87", "O 1.87", "O 1.87"], "heights_over_the_clean_slab's_highest_atom_but_H_ang": [0.89, 0.88, 0.88, 0.89], "largest_move_of_a_slab_atom_but_H_ang": 0.29, "bader_charge_e": 2.43, "atoms'_Hirshfeld_moments_muB": [0.0, 0.0, 0.0, 0.0], "moment_of_the_cell_muB": 2.1, "work_function_eV": 4.04, "binding_within_the_cluster_lifted_off_and_frozen_eV": 0.28, "binding_of_that_frozen_cluster_to_the_slab_eV": 6.42, "distance_to_its_periodic_image_ang": 7.3, "atoms_from_its_middle_ang": ["Zn -0.57 1.89 0.00", "Zn -1.97 -0.17 0.00", "Zn 0.57 -1.89 0.00", "Zn 1.97 0.17 0.00"], "nearest_slab_atoms_ang": ["O 0.39 3.35 -0.66", "O 2.97 1.60 -0.66", "O -0.39 -3.35 -0.67", "O -2.97 -1.60 -0.67", "Ru 1.30 -0.88 -2.19", "Ru -1.30 0.89 -2.19", "O -0.69 -1.01 -2.12", "O 0.69 1.02 -2.12", "O -3.29 0.78 -2.07", "O 1.94 -2.76 -2.07", "O 3.29 -0.77 -2.07", "O -1.93 2.77 -2.07", "Ru -1.77 -2.61 -1.99", "Ru 1.77 2.61 -1.99", "Ru -4.34 -0.86 -1.99", "Ru 0.81 -4.35 -1.99", "Ru 4.34 0.87 -1.99", "Ru -0.80 4.36 -1.99"]}, "heaped": {"shape": "three-dimensional", "raised_atoms": 1, "distances_between_neighbours_ang": [2.49, 2.51, 2.58, 2.99], "each_atom's_nearest_in_the_slab_ang": ["O 1.89", "O 1.87", "O 1.95", "O 3.52"], "heights_over_the_clean_slab's_highest_atom_but_H_ang": [0.98, 0.9, 0.94, 3.01], "largest_move_of_a_slab_atom_but_H_ang": 0.34, "bader_charge_e": 1.75, "atoms'_Hirshfeld_moments_muB": [0.0, 0.0, 0.0, 0.0], "moment_of_the_cell_muB": 3.6, "work_function_eV": 4.14, "binding_within_the_cluster_lifted_off_and_frozen_eV": 0.81, "binding_of_that_frozen_cluster_to_the_slab_eV": 4.7, "distance_to_its_periodic_image_ang": 7.3, "atoms_from_its_middle_ang": ["Zn -1.23 0.18 -0.47", "Zn 0.17 2.24 -0.56", "Zn 1.20 -1.58 -0.52", "Zn -0.15 -0.84 1.55"], "nearest_slab_atoms_ang": ["O 1.11 3.75 -1.14", "O -2.28 -1.20 -1.23", "O 0.26 -3.05 -1.36", "Ru -0.61 1.25 -2.73", "O 1.38 1.38 -2.62", "Ru 2.00 -0.48 -2.68", "O 0.01 -0.64 -2.70", "O -1.22 3.14 -2.63", "O 2.62 -2.38 -2.62", "O -2.59 1.14 -2.66", "Ru 2.43 3.01 -2.54", "Ru -1.09 -2.22 -2.58", "Ru -0.07 4.71 -2.53", "Ru 1.51 -4.00 -2.58", "Ru -3.64 -0.48 -2.55"]}}, "lone_adatom": {"binding_against_the_free_atom_eV": {"PBEsol": 1.2, "r²SCAN+rVV10": 1.27, "RPBE": 0.5}, "in_PBEsol": {"each_atom's_nearest_in_the_slab_ang": ["O 1.94"], "heights_over_the_clean_slab's_highest_atom_but_H_ang": [0.94], "largest_move_of_a_slab_atom_but_H_ang": 0.22, "bader_charge_e": 0.55, "atoms'_Hirshfeld_moments_muB": [0.0], "moment_of_the_cell_muB": 4.5, "work_function_eV": 5.07}}, "free_atom's_unpaired_electrons": {"PBEsol": 0.0, "r²SCAN+rVV10": 0.0, "RPBE": 0.0}, "bulk_metal_cohesive_energy_eV": {"PBEsol": 1.58, "r²SCAN+rVV10": 1.69, "RPBE": 0.74}, "clean_slab_in_PBEsol": {"work_function_eV": 5.39}, "other_runs": "Those of the lone adatom, the clean slab and the other references are in this pair's record of two atoms, and each smaller cluster's in its own.", "notes_on_the_results": {"doubts": ["The clean slab is magnetic in PBEsol, r²SCAN+rVV10 and RPBE, which may be an artefact, and the energies there include whatever of that magnetism the metal quenches."]}, "run_times": ["relaxations with a learned potential, and not DFT, 5 runs (112 atoms): 1 to 21 s each on one shared H100.", "search for a cluster's structures on the learned potential PET-MAD-S v1.6.0 (112 atoms): 1,282 s on 8 vCPUs (Intel Xeon).", "search for a cluster's structures on the learned potential PET-OMat-S v1.0.0 (112 atoms): 640 s on 8 vCPUs (AMD EPYC).", "PBEsol points of a first look at a cluster, in the DFT code, 5 runs (112 atoms): 13 to 18 s each on one H100.", "PBEsol points of a first look at a cluster (first steps chosen on PET-MAD-S v1.6.0, corrected to them), in the DFT code, 3 runs (112 atoms): 24 to 27 s each on one H100.", "PBEsol points of a first look at a cluster (first steps chosen on PET-OMat-S v1.0.0, corrected to them), in the DFT code, 3 runs (112 atoms): 22 to 34 s each on one H100.", "PBEsol points that relax a cluster (first steps chosen on PET-MAD-S v1.6.0, corrected to them), in the DFT code (112 atoms): 32 s on one H100.", "PBEsol points that relax a cluster, in the DFT code (112 atoms): 24 s on one H100.", "PBEsol points that relax a cluster, with the search for lower states (first steps chosen on PET-OMat-S v1.0.0, corrected to them), in the DFT code (112 atoms): 53 s on one H100.", "PBEsol points that relax a cluster, with the search for lower states, in the DFT code (112 atoms): 60 s on one H100.", "r²SCAN+rVV10 points that relax a cluster, with the search for lower states (first steps chosen on PET-OMat-S v1.0.0, corrected to them), in the DFT code (112 atoms): 59 s on one H100.", "RPBE points that relax a cluster, with the search for lower states (first steps chosen on PET-OMat-S v1.0.0, corrected to them), in the DFT code (112 atoms): 53 s on one H100.", "PBEsol single points of a cluster lifted off its slab, with the search for lower states, in the DFT code, 2 runs (4 atoms): 8 to 13 s each on one H100.", "r²SCAN+rVV10 points that relax a cluster, with the search for lower states, in the DFT code (112 atoms): 84 s on one H100.", "RPBE points that relax a cluster, with the search for lower states, in the DFT code (112 atoms): 106 s on one H100."]}